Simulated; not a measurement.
{"formula": "Y3MgAlS7", "space_group": "P6_3", "property": "elastic stiffness", "method": {"name": "r²SCAN, from the stresses under strains of about 1% with the atoms relaxed, at 0 K", "program": "dft", "known_error": "In our tests of r²SCAN on semiconductors and insulators without moments, the bulk modulus was typically 6% from the measured one (167 crystals), and the shear modulus 4%, mostly too high (57)."}, "notes": ["The constants are the independent ones, in Voigt's notation, with x along a and y in the plane of a and b.", "The first three moduli are a polycrystal's, as Hill's means of Reuss's and Voigt's bounds, and they give the sound speeds and the Debye temperature. The hydrostatic bulk modulus is a single crystal's, in the limit of zero pressure. The minimum conductivity is Cahill's estimate of what vibrations alone would carry in the same solid fully disordered, at high temperature, and isn't the crystal's.", "An elastically stable crystal can still have unstable vibrations.", "The remaining notes are on the crystal's structure and ground state.", "The gap in r²SCAN is typically 20 to 30% too narrow, by our tests."], "values": {"bulk_modulus_GPa": 61.5, "shear_modulus_GPa": 39.7, "young_modulus_GPa": 98.0, "poisson_ratio": 0.23, "elastically_stable": true, "elastic_constants_GPa": {"C11": 111, "C12": 30.9, "C13": 40.1, "C33": 109, "C44": 42.9}, "density_g_per_cm3": 3.59, "hydrostatic_bulk_modulus_GPa": 61.5, "bulk_modulus_bounds_GPa": [61.5, 61.5], "shear_modulus_bounds_GPa": [39.5, 39.9], "universal_anisotropy_index": 0.04, "bulk_over_shear_modulus": 1.55, "young_moduli_along_x_y_z_GPa": [93.6, 93.6, 86.5], "linear_compressibilities_along_x_y_z_per_TPa": [5.63, 5.63, 5.02], "longitudinal_sound_speed_km_per_s": 5.65, "transverse_sound_speed_km_per_s": 3.33, "mean_sound_speed_km_per_s": 3.69, "debye_temperature_K": 398, "minimum_lattice_thermal_conductivity_W_per_m_K": 0.9}, "structure": {"cell": {"a": 9.7, "c": 6.163}, "sites": [["Y", "6c", 0.1521, 0.3811, 0], ["Mg", "2a", 0, 0, 0.3305], ["Al", "2b", "1/3", "2/3", 0.4237], ["S", "2b", "1/3", "2/3", 0.7867], ["S", "6c", 0.0937, 0.5734, 0.2677], ["S", "6c", 0.1054, 0.2428, 0.5907]], "relaxed_in": "r²SCAN", "starting_structure": "a guess, made by putting other elements into another crystal's structure, and relaxing or resizing it with learned potentials"}, "ground_state": {"method": "r²SCAN", "program": "dft", "energy_above_hull_meV_per_atom": 18, "magnetic_order": "none"}, "run_times": {"this_property": ["r²SCAN relaxation in a fixed cell for the elastic constants, 5 runs (24 atoms, 45 k-points, 4 steps): 23 to 65 s each on 16 vCPUs (AMD EPYC), summing to 3.1 min."]}}